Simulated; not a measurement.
{"reaction": "WOCl3F + HCl → WOCl4 + HF", "what": "Protolysis in the gas: the Cl of HCl takes the place of F on W, and that leaves with its H.", "about": "One reaction of two uncharged molecules in the gas. The first is a precursor for atomic layer or chemical vapour deposition, a fragment of one or the product of its earlier exchanges, and the other a co-reactant, etchant, by-product or radical that it may meet. Such reactions run where doses overlap, and are only analogues of those on a surface. The reaction was listed by rule, so the same pair may react faster in another way, and its molecules may never have been made. Each is taken as a monomer, though some, such as BH3 and many of Al's, dimerise. Formulas show which atoms are joined, and no multiple bonds.", "method": {"program": "PySCF 2.15.1, in Gaussian basis sets with density fitting. Elements beyond Kr have scalar-relativistic core potentials, and lighter ones no relativity.", "search": "The learned potential OrbMol-v2 searched each molecule's shapes, conformers and spins. It sought the path from random guesses with the bonds half made, and by drawing the free molecules together, and followed each saddle down on both sides. Isomers of one complex are taken to interconvert freely.", "structures": "The lowest few forms of each molecule and the lowest path's saddles were relaxed in ωB97X-D3(BJ), in def2-TZVP with def2-SVP on C and H. So were that path's intermediates, and the reactants' complex and the deepest one where the potential binds them by over 34 kJ/mol, in one whole spin. That functional also gave the harmonic vibrations (by finite differences), the dipoles, the Mayer bond orders and the Hirshfeld charges, whose free atoms are spherical, spin-restricted Hartree–Fock ones.", "energies": "Single points on those structures in def2-TZVPD, with no counterpoise correction. ωB97M-V is the main method, and each molecule has the spin that is lowest in it. Open shells are unrestricted, and so is a singlet saddle, pair's complex or molecule with a partly filled d shell, where ωB97X-D3(BJ) finds that lower. Those states were tested for stability only in that functional, from which the others start. The d⁰ molecules of Cr, Ru and Os were tested too, unless a doubt says otherwise, but are taken as open shells only where all four functionals prefer that by 8 kJ/mol or more, since exact exchange favours it. Other singlet molecules are restricted and untested. r²SCAN has no exact exchange, and usually puts barriers too low. Spin–orbit coupling is left out, but for the levels of free O, OH and halogen atoms, which are from separate first-order PBE0 runs in our DFT code.", "CCSD(T)": "On restricted Hartree–Fock orbitals with a frozen core, in def2-TZVPP, plus MP2's change on going to def2-QZVPP. It isn't extrapolated to a complete basis. Transition metals' outer s and p shells, and the d shells of Ga to Br and In to I, are correlated in these valence bases with no counterpoise correction, which overbinds their saddles and complexes (by up to 26 kJ/mol, or 39%, in a few tests in MP2).", "thermal_terms": "Ideal gases at 1 bar, of rigid rotors with unscaled harmonic vibrations, each in one conformer. The entropy of modes under about 100 cm⁻¹ is damped by Grimme's formula. All the methods share these terms.", "rates": "Transition-state theory from the free reactants over each saddle, with Eckart's tunnelling. That is in series with their meeting, as hard spheres 5 Å across, and with the products' parting, by detailed balance with such a meeting (or for a single product, with its falling apart at kT/h). They're forward rates, in the limit of high pressure, with any complex in a steady state. An error of 10 kJ/mol changes one eightfold at 300 °C. The shared entropies' error can be tenfold too, and isn't in the spread."}, "known_errors": ["Against measurements on small molecules, ωB97M-V missed three of our five marks. Its reaction enthalpies are off by 7 kJ/mol on average (8%) in 27 cases with no transition metal, which passed, and by 20 (24%) in 14 with one, which missed. Its 16 rates of abstraction are off threefold on average, which passed. Its 12 other rates are off twentyfold, and their changes between like cases by 106%, which missed. The worst are its only two of transition metals: Ti(NMe2)4 with NH3 is ten million times too slow, for no known reason, and Fe(CO)4 with H2, which changes spin, 20,000 times too fast. Its 20 activation energies are off by 7 kJ/mol (42%), which missed. In that order CCSD(T), which lacks that Ti case, is off by 6%, 16%, elevenfold, eightfold and 21%. Four more cases have no calculated rate. Nearly all the rates are of silanes and germanes, and none is of Mo, W, Ru, Rh or Ir, nor of an exchange between centres, a silylation, an addition to an oxo or a transfer of O.", "In 47 random cases with a rate, most of them small, a separate search from other random starts gave one over ten times higher in 1 (2%), by 300,000 times, and over ten times lower in 2.", "DFT refines only the potential's lowest saddle for a stage, unless that fails. "], "molecules": {"WOCl3F": {"spin": "singlet", "reacting_bonds": ["W–F 1.86 Å, order 0.99"], "charges_e": ["W +0.76"], "dipole_D": 0.6, "symmetry_number": 1}, "HCl": {"spin": "singlet", "reacting_bonds": ["H–Cl 1.28 Å, order 0.99"], "dipole_D": 1.26, "symmetry_number": 1}, "WOCl4": {"spin": "singlet", "reacting_bonds": ["W–Cl 2.28 Å, order 1.10"], "charges_e": ["W +0.69"], "dipole_D": 0.46, "symmetry_number": 4}, "HF": {"spin": "singlet", "reacting_bonds": ["H–F 0.93 Å, order 0.97"], "dipole_D": 1.9, "symmetry_number": 1}}, "reaction_enthalpy_at_298_K_kJ_mol": {"ωB97M-V": 27.1, "PW6B95-D3(BJ)": 18.5, "PBE0-D3(BJ)": 16.0, "r²SCAN-D4": 27.8, "CCSD(T)": 17.7, "range": "11.8 kJ/mol, 55% of their mean size", "signs": "agree"}, "of_which_zero_point_kJ_mol": 4.0, "reaction_entropy_at_298_K_J_mol_K": -13.9, "ωB97M-V_reaction_free_energy_at_1_bar_kJ_mol": {"100 °C": 32.3, "200 °C": 33.7, "300 °C": 35.1, "400 °C": 36.5}, "paths": [{"whole_spin": "singlet", "tries": 192, "path": "The lowest found. A lower one may exist.", "stages": [{"saddle_between": "the reactants' complex and the products' complex, by descents in DFT", "imaginary_mode_cm-1": "414i", "enthalpy_over_the_free_reactants_at_298_K_kJ_mol": {"ωB97M-V": 45.7, "PW6B95-D3(BJ)": 42.9, "PBE0-D3(BJ)": 37.9, "r²SCAN-D4": 35.9, "CCSD(T)": 42.3, "range": "9.8 kJ/mol, 24% of their mean size", "signs": "agree"}, "of_which_zero_point_kJ_mol": 2.2, "entropy_at_298_K_J_mol_K": -157.1, "parting": ["W–F 2.13 Å, order 0.45", "H–Cl 1.59 Å, order 0.46"], "forming": ["W–Cl 2.64 Å, order 0.53", "H–F 1.13 Å, order 0.49"], "charge_on_the_first_reactants_atoms_e": 0.05, "structure_Å": "W 0.00 0.00 0.00; Cl 0.81 1.69 -1.29; Cl -1.52 1.26 1.02; Cl -0.94 -1.97 0.62; F 1.00 -1.23 -1.42; O 1.26 -0.04 1.09; Cl -1.37 -0.49 -2.20; H 0.09 -1.12 -2.07"}], "lowest_complexes_found": [{"what": "the products' complex", "enthalpy_over_the_free_reactants_at_298_K_kJ_mol": {"ωB97M-V": -2.8, "PW6B95-D3(BJ)": -7.9, "PBE0-D3(BJ)": -7.5, "r²SCAN-D4": -2.2, "range": "5.7 kJ/mol, of values near zero", "signs": "agree"}, "entropy_at_298_K_J_mol_K": -128.6, "parting": ["W–F 2.58 Å, order 0.17", "H–Cl 2.53 Å, order 0.03"], "forming": ["W–Cl 2.33 Å, order 0.99", "H–F 0.94 Å, order 0.91"], "charge_on_the_first_reactants_atoms_e": -0.06}]}], "rates": {"°C": [100, 200, 300, 400], "log10_rate_constant_cm3_per_molecule_and_s": {"ωB97M-V": [-21.0, -19.5, -18.4, -17.7], "PW6B95-D3(BJ)": [-20.6, -19.1, -18.2, -17.5], "PBE0-D3(BJ)": [-19.9, -18.6, -17.7, -17.1], "r²SCAN-D4": [-19.6, -18.4, -17.6, -16.9], "CCSD(T)": [-20.5, -19.1, -18.1, -17.4], "range": [1.4, 1.1, 0.8, 0.8]}, "ωB97M-V_log10_chance_per_collision": [-11.6, -10.1, -9.1, -8.4], "ωB97M-V_limited_at_300_°C_by": "a saddle", "ωB97M-V_tunnelling_factor_at_the_highest_saddle": [1.1, 1.1, 1.1, 1.0]}, "run_times": ["search over shapes, conformers and spins, with the learned potential OrbMol-v2, 4 runs (2 to 6 atoms): 10 to 20 s each on 4 vCPUs (AMD EPYC).", "ωB97X-D3(BJ) relaxations and vibrations, and single points in four functionals, in PySCF, 2 runs (6 atoms): 356 to 594 s each on 8 vCPUs (AMD EPYC).", "ωB97X-D3(BJ) relaxations and vibrations, and single points in four functionals, in PySCF, 2 runs (2 atoms): 8 to 10 s each on 4 vCPUs (AMD EPYC).", "search for a reaction's path, with the learned potential OrbMol-v2, 2 runs (8 atoms): 132 to 245 s each on 16 vCPUs (Intel Xeon).", "ωB97X-D3(BJ) saddle search and vibrations, and single points in four functionals, in PySCF (8 atoms): 1,254 s on 8 vCPUs (AMD EPYC).", "ωB97X-D3(BJ) relaxation of a complex, its vibrations, and single points in four functionals, in PySCF (8 atoms): 535 s on 8 vCPUs (AMD EPYC).", "CCSD(T) in a triple-zeta basis, and MP2 in that and a quadruple-zeta one, in PySCF (8 atoms): 1,863 s on 16 vCPUs (AMD EPYC).", "CCSD(T) in a triple-zeta basis, and MP2 in that and a quadruple-zeta one, in PySCF, 2 runs (6 atoms): 718 to 892 s each on 8 vCPUs (AMD EPYC).", "CCSD(T) in a triple-zeta basis, and MP2 in that and a quadruple-zeta one, in PySCF, 2 runs (2 atoms): 4 s each on 4 vCPUs (AMD EPYC)."]}